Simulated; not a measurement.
{"formula": "RbP7", "space_group": "Pbcm", "property": "orbital make-up of the electronic states", "method": {"name": "r²SCAN+rVV10, with Löwdin's projections of the states", "program": "our DFT code", "known_error": "In our tests on 61 crystals, our DFT code and VASP agreed within 0.05 eV on a centre and 1 point on a share nine times in ten, but another choice of orbitals often changes a share by 10 to 60% of itself, and typically moves a centre by 0.1 eV, or by 0.3 for an early metal's d and 0.7 for a metal's p."}, "notes": ["Our DFT code projects the states on free atoms' orbitals, made orthogonal by Löwdin's method, and our own script averages over energy, so counts and shares are approximate.", "A shell's centre is the mean energy of the middle 80% of its filled states, over all its element's atoms, and its marks are the means around their 10% and 90% points. Its count includes its share of the bonds, so a formally empty shell has one too.", "Energies are from the valence-band top, and states are counted down to −17 eV. A shell may have gaps between its marks, so its centre is a mean and needn't be a level. Weight in a distant band can pull a mark far out, and the centre too.", "The shares of the highest filled and the lowest empty state are means over any states that are degenerate with them. Those within 0.3 eV can differ, since a flatter band nearby can outweigh that state.", "The rest of the states lies in shells that aren't named, such as most elements' outer s, or in no orbital, as between the atoms. Most metals' empty p shells aren't projected on, so their neighbours' counts and shares take in part of that weight.", "These states are calculated without spin–orbit coupling, which would split Rb 4p.", "The remaining notes are on the crystal's structure and ground state.", "The gap in r²SCAN+rVV10 is typically 20 to 30% too narrow, by our tests."], "structure": {"cell": {"a": 8.824, "b": 9.247, "c": 9.686}, "sites": [["Rb", "4c", 0.2072, 0.25, 0], ["P", "4d", 0.0782, 0.6883, 0.25], ["P", "4d", 0.2469, 0.5225, 0.25], ["P", "4d", 0.4464, 0.6561, 0.25], ["P", "8e", 0.1659, 0.6187, 0.6346], ["P", "8e", 0.4036, 0.6777, 0.5909]], "relaxed_in": "r²SCAN+rVV10", "starting_structure": "a guess, made by putting other elements into another crystal's structure, and relaxing or resizing it with learned potentials"}, "values": {"filled_shells": {"Rb 4p": {"electrons_per_atom": 6.0, "centre_eV": -11.48, "lower_mark_eV": -11.6, "upper_mark_eV": -11.3}, "P 3p": {"electrons_per_atom": 3.4, "centre_eV": -4.0, "lower_mark_eV": -10.2, "upper_mark_eV": -1.2}}, "shares_within_0.3_eV_of_the_valence_band_top_percent": {"P 3p": 96, "the rest": 4}, "shares_within_0.3_eV_of_the_conduction_band_bottom_percent": {"P 3p": 69, "the rest": 31}, "shares_of_the_highest_filled_state_percent": {"P 3p": 97, "the rest": 3}, "shares_of_the_lowest_empty_state_percent": {"P 3p": 67, "the rest": 33}}, "ground_state": {"method": "r²SCAN+rVV10", "program": "our DFT code", "energy_above_hull_meV_per_atom": 0, "magnetic_order": "none"}, "notes_on_the_results": {"notes": ["The highest energy at which Rb 4p holds most of the states is −11.27 eV, with no empty range between that and the next filled states."]}, "run_times": {"this_property": ["Our DFT code, r²SCAN+rVV10 single point with density of states (32 atoms, 3×3×3 k-mesh, 252-point k-mesh for the density of states): 61 s on 16 vCPUs (Intel Xeon)."]}}